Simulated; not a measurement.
{"series": "Rh clusters on bare WC(0001), ending in W", "what_changes": "the number of atoms", "about": "These values are gathered from the members' own records, and the series may have further members that aren't given here. A pair of members is compared in the methods that have both. The methods disagree on it if two put it in opposite orders, each by more than any stated margin, and it's otherwise too close to tell if one is within that margin. Signs are counted likewise. A percentage is null where the mean size is within the margin. Agreement between methods doesn't show that they're right.", "quantities": [{"quantity": "binding of the last atom, against a lone adatom, in eV", "methods_and_checks": ["Slab DFT in our DFT code, on the lowest flat and heaped clusters that a search with learned potentials and DFT found. Each semilocal method relaxed those, and any hybrid's or VASP's values are single points. A positive binding is a gain. One that breaks or much stretches a bond of the slab counts as reacted, and is used only where no other was found, or where most clusters react. A cluster is heaped if an atom sits on top of others, or stands over 1.2 Å above one and clearly further from the slab, so an upright one counts. Any other is called flat, and can be tilted, puckered or even three-dimensional. Either may be a saddle. This method missed our own marks against measurements. In r²SCAN+rVV10, dimers' binding on metals had a median error of 47% (0.09 eV; always guessing the measured median gives 34%), too strong in 6 of 14, with the right sign in 10 of 11 changes over 0.1 eV. Lone atoms' binding, nearly all on metals, had a median error of 26% (0.53 eV; always guessing the measured median gives 15%), too strong in 21 of 26, with the right sign in 48 of 62 changes over 0.1 eV. Whether the flat cluster of six is the lower gave the observed wetting in 50 of 59 pairs, and wrongly said 'wets' in 9 and 'does not wet' in 0, while guessing that metals alone are wetted gets 50. No nitride, silica or passivated face was among these. The search can miss a form's lowest cluster, and the slab, its mesh or a sheet's cell can be too small. A search of twice the effort from another seed, on 25 random pairs whose surface mostly stays intact, ended over 0.1 eV lower for 8 of 129 structures and as much higher for 1 (by at most 1.2 eV, or 11% of that one's binding against free atoms). It found 6 forms that the first hadn't, and missed 3. With a denser mesh (and a metal one layer thicker) or a wider sheet, the binding per atom of 12 clusters of four against free atoms moved by at most 0.09 eV (2%). Heaped less flat moved by at most 0.11 eV (10% of its mean size), but for one case whose new search missed the lowest heap, by 2.0 eV."], "members": [{"member": "2 atoms", "r²SCAN+rVV10": 0.1, "RPBE": 0.03, "PBEsol": 0.09}, {"member": "3 atoms", "r²SCAN+rVV10": 0.52, "RPBE": 0.41, "PBEsol": 0.49}, {"member": "4 atoms", "note": "Its own record lists doubts.", "r²SCAN+rVV10": 0.37, "RPBE": 0.26, "PBEsol": 0.34}, {"member": "5 atoms", "note": "Its own record lists doubts.", "r²SCAN+rVV10": 0.33, "RPBE": 0.22, "PBEsol": 0.3}, {"member": "6 atoms", "note": "Its own record lists doubts.", "r²SCAN+rVV10": 0.51, "RPBE": 0.19, "PBEsol": 0.64}], "agreement": {"margin": 0.05, "all methods": {"on_each_member's_sign": {"agree": 4, "disagree": 0, "too_close_to_tell": 1}, "on_each_pair's_order": {"agree": 6, "disagree": 2, "too_close_to_tell": 2}}, "RPBE against r²SCAN+rVV10": {"on_each_member's_sign": {"agree": 4, "disagree": 0, "too_close_to_tell": 1}, "on_each_pair's_order": {"agree": 6, "disagree": 1, "too_close_to_tell": 3}, "mean_difference": -0.144, "mean_absolute_difference_as_percent_of_the_mean_size": 39.3, "mean_absolute_difference_in_changes_between_members_as_percent_of_their_mean_size": 49.0}, "PBEsol against r²SCAN+rVV10": {"on_each_member's_sign": {"agree": 5, "disagree": 0}, "on_each_pair's_order": {"agree": 8, "disagree": 0, "too_close_to_tell": 2}, "mean_difference": 0.006, "mean_absolute_difference_as_percent_of_the_mean_size": 12.6, "mean_absolute_difference_in_changes_between_members_as_percent_of_their_mean_size": 33.3}}}, {"quantity": "energy per atom over the bulk metal, in eV", "methods_and_checks": ["Slab DFT in our DFT code, on the lowest flat and heaped clusters that a search with learned potentials and DFT found. Each semilocal method relaxed those, and any hybrid's or VASP's values are single points. A positive binding is a gain. One that breaks or much stretches a bond of the slab counts as reacted, and is used only where no other was found, or where most clusters react. A cluster is heaped if an atom sits on top of others, or stands over 1.2 Å above one and clearly further from the slab, so an upright one counts. Any other is called flat, and can be tilted, puckered or even three-dimensional. Either may be a saddle. This method missed our own marks against measurements. In r²SCAN+rVV10, dimers' binding on metals had a median error of 47% (0.09 eV; always guessing the measured median gives 34%), too strong in 6 of 14, with the right sign in 10 of 11 changes over 0.1 eV. Lone atoms' binding, nearly all on metals, had a median error of 26% (0.53 eV; always guessing the measured median gives 15%), too strong in 21 of 26, with the right sign in 48 of 62 changes over 0.1 eV. Whether the flat cluster of six is the lower gave the observed wetting in 50 of 59 pairs, and wrongly said 'wets' in 9 and 'does not wet' in 0, while guessing that metals alone are wetted gets 50. No nitride, silica or passivated face was among these. The search can miss a form's lowest cluster, and the slab, its mesh or a sheet's cell can be too small. A search of twice the effort from another seed, on 25 random pairs whose surface mostly stays intact, ended over 0.1 eV lower for 8 of 129 structures and as much higher for 1 (by at most 1.2 eV, or 11% of that one's binding against free atoms). It found 6 forms that the first hadn't, and missed 3. With a denser mesh (and a metal one layer thicker) or a wider sheet, the binding per atom of 12 clusters of four against free atoms moved by at most 0.09 eV (2%). Heaped less flat moved by at most 0.11 eV (10% of its mean size), but for one case whose new search missed the lowest heap, by 2.0 eV."], "members": [{"member": "2 atoms", "r²SCAN+rVV10": -0.13, "RPBE": -0.36, "PBEsol": -0.11}, {"member": "3 atoms", "r²SCAN+rVV10": -0.29, "RPBE": -0.49, "PBEsol": -0.25}, {"member": "4 atoms", "note": "Its own record lists doubts.", "r²SCAN+rVV10": -0.33, "RPBE": -0.52, "PBEsol": -0.29}, {"member": "5 atoms", "note": "Its own record lists doubts.", "r²SCAN+rVV10": -0.35, "RPBE": -0.53, "PBEsol": -0.3}, {"member": "6 atoms", "note": "Its own record lists doubts.", "r²SCAN+rVV10": -0.39, "RPBE": -0.53, "PBEsol": -0.37}], "agreement": {"margin": 0.04, "all methods": {"on_each_member's_sign": {"agree": 5, "disagree": 0}, "on_each_pair's_order": {"agree": 4, "disagree": 0, "too_close_to_tell": 6}}, "RPBE against r²SCAN+rVV10": {"on_each_member's_sign": {"agree": 5, "disagree": 0}, "on_each_pair's_order": {"agree": 4, "disagree": 0, "too_close_to_tell": 6}, "mean_difference": -0.188, "mean_absolute_difference_as_percent_of_the_mean_size": 63.1, "mean_absolute_difference_in_changes_between_members_as_percent_of_their_mean_size": 34.5}, "PBEsol against r²SCAN+rVV10": {"on_each_member's_sign": {"agree": 5, "disagree": 0}, "on_each_pair's_order": {"agree": 7, "disagree": 0, "too_close_to_tell": 3}, "mean_difference": 0.034, "mean_absolute_difference_as_percent_of_the_mean_size": 11.4, "mean_absolute_difference_in_changes_between_members_as_percent_of_their_mean_size": 13.8}}}, {"quantity": "heaped less flat, for the whole cluster (positive if flat is lower), in eV", "methods_and_checks": ["Slab DFT in our DFT code, on the lowest flat and heaped clusters that a search with learned potentials and DFT found. Each semilocal method relaxed those, and any hybrid's or VASP's values are single points. A positive binding is a gain. One that breaks or much stretches a bond of the slab counts as reacted, and is used only where no other was found, or where most clusters react. A cluster is heaped if an atom sits on top of others, or stands over 1.2 Å above one and clearly further from the slab, so an upright one counts. Any other is called flat, and can be tilted, puckered or even three-dimensional. Either may be a saddle. This method missed our own marks against measurements. In r²SCAN+rVV10, dimers' binding on metals had a median error of 47% (0.09 eV; always guessing the measured median gives 34%), too strong in 6 of 14, with the right sign in 10 of 11 changes over 0.1 eV. Lone atoms' binding, nearly all on metals, had a median error of 26% (0.53 eV; always guessing the measured median gives 15%), too strong in 21 of 26, with the right sign in 48 of 62 changes over 0.1 eV. Whether the flat cluster of six is the lower gave the observed wetting in 50 of 59 pairs, and wrongly said 'wets' in 9 and 'does not wet' in 0, while guessing that metals alone are wetted gets 50. No nitride, silica or passivated face was among these. The search can miss a form's lowest cluster, and the slab, its mesh or a sheet's cell can be too small. A search of twice the effort from another seed, on 25 random pairs whose surface mostly stays intact, ended over 0.1 eV lower for 8 of 129 structures and as much higher for 1 (by at most 1.2 eV, or 11% of that one's binding against free atoms). It found 6 forms that the first hadn't, and missed 3. With a denser mesh (and a metal one layer thicker) or a wider sheet, the binding per atom of 12 clusters of four against free atoms moved by at most 0.09 eV (2%). Heaped less flat moved by at most 0.11 eV (10% of its mean size), but for one case whose new search missed the lowest heap, by 2.0 eV."], "members": [{"member": "4 atoms", "note": "Its own record lists doubts.", "r²SCAN+rVV10": 3.11, "RPBE": 2.84, "PBEsol": 3.01}, {"member": "5 atoms", "note": "Its own record lists doubts.", "r²SCAN+rVV10": 2.86, "RPBE": 2.66, "PBEsol": 2.7}, {"member": "6 atoms", "note": "Its own record lists doubts.", "r²SCAN+rVV10": 2.69, "RPBE": 2.34, "PBEsol": 2.62}], "agreement": {"margin": 0.05, "all methods": {"on_each_member's_sign": {"agree": 3, "disagree": 0}, "on_each_pair's_order": {"agree": 3, "disagree": 0}}, "RPBE against r²SCAN+rVV10": {"on_each_member's_sign": {"agree": 3, "disagree": 0}, "on_each_pair's_order": {"agree": 3, "disagree": 0}, "mean_difference": -0.273, "mean_absolute_difference_as_percent_of_the_mean_size": 9.5, "mean_absolute_difference_in_changes_between_members_as_percent_of_their_mean_size": 35.7}, "PBEsol against r²SCAN+rVV10": {"on_each_member's_sign": {"agree": 3, "disagree": 0}, "on_each_pair's_order": {"agree": 3, "disagree": 0}, "mean_difference": -0.11, "mean_absolute_difference_as_percent_of_the_mean_size": 3.8, "mean_absolute_difference_in_changes_between_members_as_percent_of_their_mean_size": 21.4}}}]}